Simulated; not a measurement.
{"formula": "Y5TaN6", "space_group": "C2/m", "property": "orbital make-up of the electronic states", "method": {"name": "r²SCAN, with Löwdin's projections of the states", "program": "our DFT code", "known_error": "In our tests on 61 crystals, our DFT code and VASP agreed within 0.05 eV on a centre and 1 point on a share nine times in ten, but another choice of orbitals often changes a share by 10 to 60% of itself, and typically moves a centre by 0.1 eV, or by 0.3 for an early metal's d and 0.7 for a metal's p."}, "notes": ["Our DFT code projects the states on free atoms' orbitals, made orthogonal by Löwdin's method, and our own script averages over energy, so counts and shares are approximate.", "A shell's centre is the mean energy of the middle 80% of its filled states, over all its element's atoms, and its marks are the means around their 10% and 90% points. Its count includes its share of the bonds, so a formally empty shell has one too.", "What a shell has below the lowest energy that is counted, as in the 2s bands of N, O and F, is left out, so its count can be short.", "Energies are from the Fermi level, and states are counted down to −12 eV. A shell may have gaps between its marks, so its centre is a mean and needn't be a level. Weight in a distant band can pull a mark far out, and the centre too.", "Densities of states are of both spins, and are converged to about 5%, except beside narrow peaks and in dips. Those at the Fermi level are averaged over about 0.1 eV, so beside a steep edge they take in its tail.", "The rest of the states lies in shells that aren't named, such as most elements' outer s, or in no orbital, as between the atoms. Most metals' empty p shells aren't projected on, so their neighbours' counts and shares take in part of that weight.", "The d shell of Y is wide enough to take in part of the neighbours' states, so its weight in the filled states and at the Fermi level can be too high.", "These states are calculated without spin–orbit coupling, which would split Ta 5d."], "values": {"filled_shells": {"Y 4d": {"electrons_per_atom": 1.6, "centre_eV": -3.88, "lower_mark_eV": -5.7, "upper_mark_eV": -0.9}, "Ta 5d": {"electrons_per_atom": 2.8, "centre_eV": -4.65, "lower_mark_eV": -5.7, "upper_mark_eV": -1.5}, "N 2p": {"electrons_per_atom": 4.1, "centre_eV": -4.14, "lower_mark_eV": -5.6, "upper_mark_eV": -2.9}}, "states_at_the_fermi_level_per_eV_per_atom": 0.19, "mean_states_per_eV_per_atom_in_ranges_from_the_fermi_level": {"−1.5 to 0 eV": 0.11, "−0.3 to 0 eV": 0.18, "0 to 0.3 eV": 0.22, "0 to 1.5 eV": 0.3}, "shares_at_the_fermi_level_percent": {"Y 4d": 56, "Ta 5d": 22, "N 2p": 19, "the rest": 3}, "states_at_the_fermi_level_per_eV_per_atom_of_its_element": {"Y 4d": 0.26, "Ta 5d": 0.5, "N 2p": 0.071}}, "structure": {"cell": {"a": 5.857, "b": 10.136, "c": 5.85, "beta": 109.49}, "sites": [["Y", "2a", 0, 0, 0], ["Y", "4g", 0, 0.3337, 0], ["Y", "4h", 0, 0.1667, 0.5], ["Ta", "2d", 0, 0.5, 0.5], ["N", "4i", 0.2692, 0, 0.7361], ["N", "8j", 0.2327, 0.3455, 0.7338]], "relaxed_in": "r²SCAN", "starting_structure": "a guess, made by putting other elements into a known structure and scaling its cell"}, "ground_state": {"method": "r²SCAN", "program": "our DFT code", "energy_above_hull_meV_per_atom": 29, "magnetic_order": "none"}, "notes_on_the_results": {"notes": ["Within 1.5 eV of the Fermi level the density of states, per eV and atom and averaged over about 0.1 eV, is highest (0.37) at the upper end of that range. Within 1.5 eV of the Fermi level it is lowest (0.032) at the lower end of that range."]}, "run_times": {"this_property": ["Our DFT code, r²SCAN single point with density of states (12 atoms, 448 k-points, 2,352-point k-mesh for the density of states): 37 s on 16 vCPUs (AMD EPYC)."]}}